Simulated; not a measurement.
{"material": "Fm-3m PaN(110) on F-43m CdS(110)", "family": "metals on semiconductors and insulators", "design": {"substrate": "CdS F-43m", "film": "PaN", "fit": 1}, "method": "One abrupt interface between two stoichiometric slabs in vacuum, at 0 K, with the film strained to the substrate. Indices are on the axes of each space group's standard setting. Each crystal was relaxed beforehand in r²SCAN+rVV10 in VASP. The learned potential PET-MAD ranked its faces and endings, and with D3 chose the arrangement, and but for magnetic metals and some other magnets set the film's thinning and inner displacements and each slab's far face, which DFT holds as they are. r²SCAN+rVV10 in our DFT code (PAW, 480 eV, dipole correction) relaxed up to 6 Å on each side of the interface, and the same atoms of each slab alone, for up to three pairs of endings. The values are those of the pair with the highest work of separation less the cost of its two cuts, which is the potential's less what the bare slabs gain in DFT. Band edges are those of the unstrained bulk crystals in HSE06, plus any spin–orbit shift from r²SCAN in VASP, lined up by the atoms' potentials in each slab's middle, and followed to the interface along any field there.", "check_against_measurements": {"summary": "The barriers were compared with published measurements on 249 pairs, whatever face was measured and with a pair's two barriers related by its measured gap, and were 0.45 eV off for electrons and 0.53 for holes (root mean square), with the largest misses on wide gaps. Their differences between two substrates under one metal beat predicting none, though for electrons only narrowly without the gaps of over 5 eV, but those between two metals on one substrate didn't: they were 0.44 eV off against 0.38, though 70% of those measured at 0.2 eV or more had the right sign. The works were compared with those of 62 pairs, mostly from liquid drops on ceramics or glass and then raised by 28% (the median by which the solid metals' calculated surface energies exceed their liquids' measured surface tensions), and were 0.76 J/m² too high on average, most of all on nitrides, SiC and diamond, and their differences were worse than predicting none (1.04 against 0.54 J/m²). The dipole is unchecked. Where two metals' barriers were calculated to differ by 0.65 eV or more, the measured difference was typically a third of that, so a ranking of metals is the calculation's, and may not hold in real contacts. The 25 electron barriers that were calculated at 0.6 eV or less, with 1.5 eV or more for holes, were 0.5 eV too low on average. About a fifth of the library was added after this comparison: most of its magnets, ordered alloys and semimetals, every crystal of over 24 atoms, and those with Pr, Nd or a noble gas. Eleven electron barriers with those metals, seven of them Cr's, were then 0.77 eV off, or 0.43 without Cr on BN, which was 2.2 eV too low. Three more were stopped unfinished.", "properties": {"electron barrier": {"bar": "missed, with an error in a change of substrate of 0.63 eV, against a bar of 0.40 and 1.31 for predicting no change", "least_change_taken_as_resolved": "0.65 eV"}, "hole barrier": {"bar": "missed, with an error in a change of substrate of 0.80 eV, against a bar of 0.40 and 1.71 for predicting no change", "least_change_taken_as_resolved": "0.8 eV"}}, "failed": {"a barrier's change between two metals on one substrate": "an error of 0.44 eV, against a bar of 0.40 and 0.38 for predicting no change", "work of separation": "an error in a change of 1.04 J/m², against a bar of 0.45 and 0.54 for predicting no change"}}, "known_limit": "Against measurements of liquid metals on crystals with a gap, this method's works of separation did worse than predicting no change. They are those of ideal, clean faces, and can be many times the measured ones, above all on diamond, SiC and nitrides. Our DFT code often warns that a k-mesh, which is shifted off Γ, lacks the crystal's symmetry. For 107 bulk crystals with that warning, the HSE06 gaps were within 0.1 eV of VASP's. Its effect on the slabs is untested.", "warnings": ["Nothing tests how far the two crystals would react in time, or whether this interface could be grown. Other faces, endings or oxygen contents can give very different values."], "caution": "Some of these results are doubtful; see the notes after them.", "substrate": {"formula": "CdS", "space_group": "F-43m", "lattice_lengths_A": [5.862, 5.862, 5.862], "face": "(110)", "cells_in_the_ending": 1, "outer_planes_before_relaxing": "CdS, CdS at 2.1 Å", "on_the_relaxed_bare_face": "each element's outermost atom lies at a depth of 0.0 Å for S and 0.7 Å for Cd", "hse06_gap_eV": 2.11, "r2scan_rvv10_gap_without_spin_orbit_coupling_eV": 1.5, "spin_orbit_coupling_included": true, "bare_ionisation_energy_eV": 6.69, "bare_electron_affinity_eV": 4.58}, "film": {"formula": "PaN", "space_group": "Fm-3m", "lattice_lengths_A": [4.935, 4.935, 4.935], "face": "(110)", "cells_in_the_ending": 1, "outer_planes_before_relaxing": "PaN, PaN at 1.7 Å", "on_the_relaxed_bare_face": "each element's outermost atom lies at a depth of 0.0 Å for Pa and 0.2 Å for N", "note": "The lattice lengths are the unstrained crystal's, and the bare levels the strained film's.", "bare_work_function_eV": 2.85}, "fit": "3 cells of PaN(110) on 2 of CdS(110), with [1-1-2] along [001], in 48.6 Å² and 86 atoms; the film is strained by −3.0% and −3.0% in the plane and +4.0% along its normal", "values": {"electron_barrier_eV": 0.01, "hole_barrier_eV": 2.1, "work_of_separation_J_per_m2": 1.68, "shortest_distance_across_A": 2.68, "interface_dipole_eV": -1.74}, "standard_errors": {"electron_barrier_eV": 0.2, "hole_barrier_eV": 0.2, "interface_dipole_eV": 0.2}, "definitions": {"electron_barrier_eV": "The substrate's conduction edge less the Fermi level.", "hole_barrier_eV": "The Fermi level less the substrate's valence edge.", "work_of_separation_J_per_m2": "The energy to part the interface into two relaxed slabs, with the film still strained.", "shortest_distance_across_A": "The shortest distance between an atom of the substrate and one of the film.", "interface_dipole_eV": "How far joining raises the film's levels against the substrate's, from where a common vacuum level puts them.", "standard_errors": "Rough allowances for tied endings, a field in a slab, charge in r²SCAN's bands or a semimetal's gap on the k-mesh. They aren't statistical, and leave out the method's own error."}, "search": ["the learned potential PET-MAD, with D3's dispersion, relaxed 32 placings, and has a work of separation of 2.21 J/m² for this one", "CdS ends, before relaxing and in one cell of its face, in CdS, CdS at 2.1 Å", "PaN ends, before relaxing and in one cell of its face, in PaN, PaN at 1.7 Å"], "other_endings": [], "bonding": "shortest distance across 2.68 Å (Pa–S, the film's atom first); contacts within 1.17 times their covalent radii and 0.7 Å of both atoms' shortest: Pa–S 8.2 per nm² at 2.68–2.88 Å, Pa–Cd 4.1 per nm² at 3.18–3.21 Å", "structure": {"cell_A": [[0.0, 5.862, 0.0], [-8.29, 0.0, 0.0], [0.0, 0.0, 48.0]], "symbols": "Cd S Cd S Cd S Cd S Cd S Cd S Cd S Cd S Cd S Cd S Cd S Cd S Cd S Cd S Cd S Cd S Cd S Cd S Cd S Cd S Cd S Cd S Pa N Pa N Pa N Pa N Pa N Pa N Pa N Pa N Pa N Pa N Pa N Pa N Pa N Pa N Pa N Pa N Pa N Pa N Pa N Pa N Pa N", "substrate_atoms": 44, "positions_from_the_learned_potential_A": [[-4.14, 0.44, 7.6], [-2.06, 1.59, 6.95], [-2.07, 2.96, 9.04], [-4.14, 4.42, 9.21], [-4.14, 0.05, 11.28], [-2.07, 1.51, 11.18], [-2.07, 2.93, 13.29], [-4.15, 4.4, 13.29], [-4.15, 0.0, 15.36], [-2.07, 1.47, 15.36], [-2.07, 2.93, 17.43], [-4.15, 4.4, 17.43], [-4.15, 0.0, 19.51], [-2.07, 1.47, 19.51], [-2.07, 2.93, 21.58], [-4.15, 4.4, 21.58], [-4.09, 0.06, 23.55], [-2.08, 1.56, 23.73], [-2.22, 2.9, 25.89], [-4.08, 4.61, 25.71], [-4.91, 0.08, 27.77], [-2.46, 1.37, 28.0], [-8.28, 0.44, 7.6], [-6.21, 1.59, 6.95], [-6.21, 2.96, 9.04], [-8.28, 4.42, 9.21], [-8.29, 0.05, 11.28], [-6.21, 1.51, 11.18], [-6.22, 2.93, 13.29], [0.0, 4.4, 13.29], [0.0, 0.0, 15.36], [-6.22, 1.47, 15.36], [-6.22, 2.93, 17.43], [0.0, 4.4, 17.43], [0.0, 0.0, 19.51], [-6.22, 1.47, 19.51], [-6.22, 2.93, 21.58], [0.0, 4.4, 21.58], [-0.07, 0.04, 23.59], [-6.22, 1.45, 23.68], [-6.11, 3.14, 25.51], [-0.1, 4.25, 25.54], [-7.75, 5.68, 27.51], [-5.68, 2.98, 28.17], [-6.7, 4.31, 41.05], [-5.31, 0.41, 40.87], [-6.69, 1.38, 39.35], [-8.08, 5.3, 39.44], [-6.69, 4.31, 37.52], [-5.32, 0.4, 37.43], [-6.7, 1.37, 35.69], [-5.32, 3.33, 35.69], [-6.69, 4.3, 33.87], [-5.31, 0.41, 33.92], [-6.67, 1.37, 32.05], [-8.09, 5.3, 31.99], [-6.72, 4.27, 30.24], [-5.26, 0.4, 30.52], [-1.17, 0.4, 41.05], [-8.07, 2.36, 40.87], [-1.16, 3.33, 39.35], [-2.55, 1.39, 39.44], [-1.17, 0.4, 37.52], [-8.08, 2.36, 37.43], [-1.17, 3.33, 35.69], [-8.08, 5.28, 35.69], [-1.16, 0.4, 33.88], [-8.08, 2.35, 33.91], [-1.19, 3.33, 32.06], [-2.55, 1.38, 31.98], [-1.18, 0.42, 30.24], [-8.09, 2.35, 30.6], [-3.93, 2.36, 41.05], [-2.54, 4.31, 40.87], [-3.93, 5.29, 39.35], [-5.32, 3.34, 39.44], [-3.93, 2.35, 37.52], [-2.55, 4.31, 37.43], [-3.93, 5.28, 35.69], [-2.55, 1.37, 35.69], [-3.93, 2.35, 33.86], [-2.56, 4.32, 33.93], [-3.93, 5.29, 32.04], [-5.33, 3.35, 31.96], [-3.93, 2.37, 30.14], [-2.53, 4.34, 30.54]], "relaxed_positions_A": [[-4.14, 0.44, 7.6], [-2.06, 1.59, 6.95], [-2.07, 2.96, 9.04], [-4.14, 4.42, 9.21], [-4.14, 0.05, 11.28], [-2.07, 1.51, 11.18], [-2.07, 2.93, 13.29], [-4.15, 4.4, 13.29], [-4.15, 0.0, 15.36], [-2.07, 1.47, 15.36], [-2.07, 2.93, 17.43], [-4.15, 4.4, 17.43], [-4.15, 0.0, 19.51], [-2.07, 1.47, 19.51], [-2.07, 2.93, 21.58], [-4.15, 4.4, 21.58], [-4.08, 0.06, 23.58], [-2.06, 1.54, 23.7], [-2.21, 2.86, 25.91], [-4.05, 4.57, 25.68], [-4.99, 0.11, 27.78], [-2.43, 1.28, 27.96], [-8.28, 0.44, 7.6], [-6.21, 1.59, 6.95], [-6.21, 2.96, 9.04], [-8.28, 4.42, 9.21], [-8.29, 0.05, 11.28], [-6.21, 1.51, 11.18], [-6.22, 2.93, 13.29], [0.0, 4.4, 13.29], [0.0, 0.0, 15.36], [-6.22, 1.47, 15.36], [-6.22, 2.93, 17.43], [0.0, 4.4, 17.43], [0.0, 0.0, 19.51], [-6.22, 1.47, 19.51], [-6.22, 2.93, 21.58], [0.0, 4.4, 21.58], [-0.05, 0.03, 23.63], [-6.21, 1.44, 23.67], [-6.09, 3.11, 25.56], [-0.07, 4.23, 25.54], [-7.86, 5.6, 27.59], [-5.61, 3.01, 28.2], [-6.71, 4.31, 41.05], [-5.32, 0.4, 40.87], [-6.7, 1.38, 39.34], [-8.09, 5.29, 39.43], [-6.7, 4.3, 37.52], [-5.33, 0.4, 37.43], [-6.71, 1.37, 35.69], [-5.33, 3.32, 35.69], [-6.71, 4.3, 33.88], [-5.32, 0.39, 33.93], [-6.69, 1.36, 32.11], [-8.11, 5.29, 32.02], [-6.75, 4.29, 30.26], [-5.25, 0.44, 30.53], [-1.18, 0.4, 41.05], [-8.08, 2.36, 40.87], [-1.17, 3.33, 39.34], [-2.56, 1.38, 39.43], [-1.18, 0.39, 37.52], [-8.09, 2.35, 37.43], [-1.18, 3.32, 35.69], [-8.09, 5.28, 35.69], [-1.19, 0.39, 33.89], [-8.09, 2.34, 33.92], [-1.19, 3.33, 32.13], [-2.56, 1.37, 32.02], [-1.2, 0.42, 30.27], [-8.09, 2.34, 30.6], [-3.94, 2.35, 41.05], [-2.55, 4.31, 40.87], [-3.94, 5.28, 39.34], [-5.33, 3.34, 39.43], [-3.94, 2.35, 37.52], [-2.56, 4.31, 37.43], [-3.94, 5.28, 35.69], [-2.56, 1.37, 35.69], [-3.95, 2.34, 33.88], [-2.57, 4.3, 33.93], [-3.95, 5.28, 32.1], [-5.33, 3.31, 31.96], [-3.9, 2.35, 30.2], [-2.56, 4.31, 30.55]], "largest_force_eV_per_A": 0.037}, "notes_on_the_results": {"warnings": ["The Fermi level has reached r²SCAN's own conduction band, whose carriers hold it back, so the barriers are less sure. The edges are read just behind the relaxed atoms.", "The joined cell has rearranged, moving an atom of S in CdS by 1.7 Å, and another search could end elsewhere."]}, "run_times": ["structure search with the learned potential PET-MAD and D3 (86 atoms): 73 s on 16 vCPUs (AMD EPYC).", "r²SCAN+rVV10 potentials and edges of a bulk crystal in our DFT code (2 atoms): 13 s on 16 vCPUs (Intel Xeon).", "HSE06 band edges of a bulk crystal in our DFT code (2 atoms): 7 s on 16 vCPUs (Intel Xeon).", "r²SCAN+rVV10 relaxation of a slab in our DFT code, 2 runs (42 to 86 atoms): 427 to 1,847 s each on 16 vCPUs (AMD EPYC, Intel Xeon).", "r²SCAN+rVV10 single point of a slab in our DFT code, 2 runs (42 to 86 atoms): 324 to 1,309 s each on 16 vCPUs (Intel Xeon).", "r²SCAN+rVV10 relaxation of a slab in our DFT code (44 atoms): 21 s on 16 vCPUs (AMD EPYC).", "r²SCAN+rVV10 single point of a slab in our DFT code (44 atoms): 42 s on 16 vCPUs (AMD EPYC)."]}